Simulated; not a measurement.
{"formula": "La3Ni7Si4", "space_group": "C2/m", "property": "plasma frequency and Fermi velocity", "method": {"name": "r²SCAN", "program": "The DFT code and BoltzTraP2 26.3.1", "known_error": "In our tests on 28 metals, its plasma frequencies missed the measured ones by 13% in the median and were mostly too high, most of all in the magnets Fe and FeSn, at 1.7 and 2.6 times the measured."}, "notes": ["BoltzTraP2 interpolated the bands from 5522 irreducible k-points. The sums over the Fermi surface are at 300 K, without spin–orbit coupling. The plasma frequency is Drude's, unscreened. All electrons are taken to have one mean free path λ, which isn't calculated. Correlations that make electrons heavier are left out."], "caution": "The crystal's structure or ground state is in some doubt; see the notes after the results.", "values": {"plasma_frequency_eV": 2.66, "rms_fermi_velocity_1e5_m_per_s": 2.39, "resistivity_times_mean_free_path_1e-16_ohm_m2": 18.5, "lowest_plasma_frequency_eV": 2.15, "highest_plasma_frequency_eV": 3.02, "resistivity_times_mean_free_path_along_best_axis_1e-16_ohm_m2": 15.9, "resistivity_times_mean_free_path_along_worst_axis_1e-16_ohm_m2": 23.6}, "structure": {"cell": {"a": 15.837, "b": 3.953, "c": 9.924, "beta": 132.49}, "sites": [["La", "2a", 0, 0, 0], ["La", "4i", 0.3064, 0, 0.3005], ["Ni", "2c", 0, 0, 0.5], ["Ni", "4i", 0.1223, 0, 0.4034], ["Ni", "4i", 0.3021, 0, 1.0044], ["Ni", "4i", 0.4995, 0, 0.7087], ["Si", "4i", 0.1018, 0, 0.8199], ["Si", "4i", 0.3231, 0, 0.6368]], "relaxed_in": "r²SCAN", "starting_structure": "a guess, made by putting other elements into a known structure and scaling its cell"}, "ground_state": {"method": "r²SCAN", "program": "dft", "energy_above_hull_meV_per_atom": 95, "magnetic_order": "none"}, "notes_on_the_results": {"notes": ["The plasma frequency is 3.02 eV at 2° from the normal to the bc plane, 2.73 along b and 2.15 at 2° from c, with a root mean square of 2.66. On their own k-mesh, these sums have 0.77 states per eV and atom at the Fermi level.", "The resistivity times λ is 15.9 × 10⁻¹⁶ Ω m² normal to the bc plane, 17.5 along b and 23.6 along c, with a harmonic mean of 18.5.", "The remaining notes are on the crystal's structure and ground state.", "The crystal's relaxation moved far from the starting structure."]}, "run_times": {"this_property": ["r²SCAN single point with band energies, 17 runs (14 atoms, 216 k-points): from 15 s (bands at 104 k-points) to 62 s (bands at 789 k-points) on 16 vCPUs, summing to 9.3 min.", "BoltzTraP2, band interpolation and Boltzmann transport, 4 runs (14 atoms, 9 bands): from 3 s (104 irreducible k-points) to 21 s (1,840 irreducible k-points) on 4 vCPUs (Intel Xeon), summing to 34 s.", "BoltzTraP2, band interpolation and Boltzmann transport (14 atoms, 9 bands, 5,522 irreducible k-points): 2.0 min on 32 vCPUs (AMD EPYC).", "Together these used 3.6 vCPU-hours."]}}